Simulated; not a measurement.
{"material": "P-3m1 Ti₂O(0001) on R-3c Fe₂O₃(0001)", "family": "metals on semiconductors and insulators", "design": {"substrate": "Fe2O3", "film": "Ti2O", "fit": 1}, "method": "One abrupt interface between two stoichiometric slabs in vacuum, at 0 K, with the film strained to the substrate. Indices are on the axes of each space group's standard setting. Each crystal was relaxed beforehand in r²SCAN+rVV10 in VASP. The learned potential PET-MAD ranked its faces and endings, and with D3 chose the arrangement, and but for magnetic metals and some other magnets set the film's thinning and inner displacements and each slab's far face, which DFT holds as they are. r²SCAN+rVV10 in our DFT code (PAW, 480 eV, dipole correction) relaxed up to 6 Å on each side of the interface, and the same atoms of each slab alone, for up to three pairs of endings. The values are those of the pair with the highest work of separation less the cost of its two cuts, which is the potential's less what the bare slabs gain in DFT. Band edges are those of the unstrained bulk crystals in HSE06, plus any spin–orbit shift from r²SCAN in VASP, lined up by the atoms' potentials in each slab's middle, and followed to the interface along any field there.", "check_against_measurements": {"summary": "The barriers were compared with published measurements on 249 pairs, whatever face was measured and with a pair's two barriers related by its measured gap, and were 0.45 eV off for electrons and 0.53 for holes (root mean square), with the largest misses on wide gaps. Their differences between two substrates under one metal beat predicting none, though for electrons only narrowly without the gaps of over 5 eV, but those between two metals on one substrate didn't: they were 0.44 eV off against 0.38, though 70% of those measured at 0.2 eV or more had the right sign. The works were compared with those of 62 pairs, mostly from liquid drops on ceramics or glass and then raised by 28% (the median by which the solid metals' calculated surface energies exceed their liquids' measured surface tensions), and were 0.76 J/m² too high on average, most of all on nitrides, SiC and diamond, and their differences were worse than predicting none (1.04 against 0.54 J/m²). The dipole is unchecked. Where two metals' barriers were calculated to differ by 0.65 eV or more, the measured difference was typically a third of that, so a ranking of metals is the calculation's, and may not hold in real contacts. The 25 electron barriers that were calculated at 0.6 eV or less, with 1.5 eV or more for holes, were 0.5 eV too low on average. About a fifth of the library was added after this comparison: most of its magnets, ordered alloys and semimetals, every crystal of over 24 atoms, and those with Pr, Nd or a noble gas. Eleven electron barriers with those metals, seven of them Cr's, were then 0.77 eV off, or 0.43 without Cr on BN, which was 2.2 eV too low. Three more were stopped unfinished.", "properties": {"electron barrier": {"bar": "missed, with an error in a change of substrate of 0.63 eV, against a bar of 0.40 and 1.31 for predicting no change", "least_change_taken_as_resolved": "0.65 eV"}, "hole barrier": {"bar": "missed, with an error in a change of substrate of 0.80 eV, against a bar of 0.40 and 1.71 for predicting no change", "least_change_taken_as_resolved": "0.8 eV"}}, "failed": {"a barrier's change between two metals on one substrate": "an error of 0.44 eV, against a bar of 0.40 and 0.38 for predicting no change", "work of separation": "an error in a change of 1.04 J/m², against a bar of 0.45 and 0.54 for predicting no change"}}, "known_limit": "Against measurements of liquid metals on crystals with a gap, this method's works of separation did worse than predicting no change. They are those of ideal, clean faces, and can be many times the measured ones, above all on diamond, SiC and nitrides. Our DFT code often warns that a k-mesh, which is shifted off Γ, lacks the crystal's symmetry. For 107 bulk crystals with that warning, the HSE06 gaps were within 0.1 eV of VASP's. Its effect on the slabs is untested.", "warnings": ["HSE06 can miss a magnet's gap by over 1 eV. It makes those of iron(III)'s and chromium(III)'s oxides too wide, and those of manganese(II)'s compounds too narrow.", "Nothing tests how far the two crystals would react in time, or whether this interface could be grown. Other faces, endings or oxygen contents can give very different values."], "caution": "Some of these results are doubtful; see the notes after them.", "substrate": {"formula": "Fe2O3", "space_group": "R-3c", "lattice_lengths_A": [4.993, 4.993, 13.698], "face": "(0001)", "cells_in_the_ending": 1, "outer_planes_before_relaxing": "Fe, O₃ at 0.8 Å, Fe at 1.7 Å, Fe at 2.3 Å", "on_the_relaxed_bare_face": "each element's outermost atom lies at a depth of 0.0 Å for Fe and 0.3 Å for O", "space_group_note": "The group is that without the spins. The cell was relaxed in a magnetic order of lower symmetry.", "hse06_gap_eV": 3.44, "r2scan_rvv10_gap_without_spin_orbit_coupling_eV": 1.54, "spin_orbit_coupling_included": false, "bare_ionisation_energy_eV": 5.98, "bare_electron_affinity_eV": 2.54}, "film": {"formula": "Ti2O", "space_group": "P-3m1", "lattice_lengths_A": [2.948, 2.948, 4.814], "face": "(0001)", "cells_in_the_ending": 1, "outer_planes_before_relaxing": "Ti, Ti at 2.2 Å", "on_the_relaxed_bare_face": "each element's outermost atom lies at a depth of 0.0 Å for Ti and 3.5 Å for O", "note": "The lattice lengths are the unstrained crystal's, and the bare levels the strained film's.", "bare_work_function_eV": 4.79}, "fit": "3 cells of Ti₂O(0001) on 1 of Fe₂O₃(0001), with [1-100] along [1-210], in 21.6 Å² and 77 atoms; the film is strained by −2.2% and −2.2% in the plane and +1.6% along its normal", "values": {"electron_barrier_eV": 0.9, "hole_barrier_eV": 2.54, "work_of_separation_J_per_m2": 4.47, "shortest_distance_across_A": 1.95, "interface_dipole_eV": 1.35}, "standard_errors": {}, "definitions": {"electron_barrier_eV": "The substrate's conduction edge less the Fermi level.", "hole_barrier_eV": "The Fermi level less the substrate's valence edge.", "work_of_separation_J_per_m2": "The energy to part the interface into two relaxed slabs, with the film still strained.", "shortest_distance_across_A": "The shortest distance between an atom of the substrate and one of the film.", "interface_dipole_eV": "How far joining raises the film's levels against the substrate's, from where a common vacuum level puts them."}, "search": ["the learned potential PET-MAD, with D3's dispersion, relaxed 32 placings of 2 pairs of endings, and has a work of separation of 3.31 J/m² for this one", "Fe₂O₃ ends, before relaxing and in one cell of its face, in Fe, O₃ at 0.8 Å, Fe at 1.7 Å, Fe at 2.3 Å", "Ti₂O ends, before relaxing and in one cell of its face, in Ti, Ti at 2.2 Å", "the potential has no spin, and was given Ga in place of Fe"], "other_endings": [], "bonding": "shortest distance across 1.95 Å (Ti–O, the film's atom first); contacts within 1.17 times their covalent radii and 0.7 Å of both atoms' shortest: Ti–O 13.9 per nm² at 1.95 Å, Ti–Fe 13.9 per nm² at 2.49 Å", "magnetism": ["bulk Fe₂O₃ is antiferromagnetic, with 3.9 µB on Fe, which came lowest from 10 collinear starts in VASP's r²SCAN before it was relaxed, by 102 meV for each magnetic atom; longer and non-collinear orders weren't tried, and the real crystal's may differ", "in our DFT code's spheres, which differ from VASP's, its magnetic atoms nearest the interface have 2.4 µB on Fe, against 3.3 µB on Fe at the bare face; inside the slab they have 3.7 µB on Fe", "Fe₂O₃'s cells are counted as magnetic ones, and its slab's moments needn't cancel", "with spins started as in the bulk, the joined cell has −2.6 µB, and its parts 0.0"], "moments_of_the_structures_atoms_bohr_magnetons": [3.32, -0.02, -0.02, -0.02, -3.63, -3.76, 0.04, 0.04, 0.04, 3.68, 3.69, -0.0, -0.0, -0.0, -3.68, -3.69, 0.01, 0.01, 0.01, 3.69, 3.69, -0.01, -0.01, -0.01, -3.69, -3.69, 0.01, 0.01, 0.01, 3.69, 3.69, -0.01, -0.01, -0.01, -3.68, -3.69, 0.01, 0.01, 0.01, 3.66, 3.66, 0.0, 0.0, 0.0, -3.63, -3.61, -0.07, -0.08, -0.07, 2.39, -0.0, -0.0, -0.0, -0.0, 0.0, -0.0, 0.0, 0.01, -0.21, -0.0, -0.0, -0.0, -0.0, 0.0, -0.0, 0.0, 0.02, -0.21, -0.0, -0.0, -0.0, 0.0, 0.0, -0.0, 0.0, 0.01, -0.21], "structure": {"cell_A": [[4.993, 0.0, 0.0], [-2.496, 4.324, 0.0], [0.0, 0.0, 50.4]], "symbols": "Fe O O O Fe Fe O O O Fe Fe O O O Fe Fe O O O Fe Fe O O O Fe Fe O O O Fe Fe O O O Fe Fe O O O Fe Fe O O O Fe Fe O O O Fe O Ti Ti O Ti Ti O Ti Ti O Ti Ti O Ti Ti O Ti Ti O Ti Ti O Ti Ti O Ti Ti", "substrate_atoms": 50, "positions_from_the_learned_potential_A": [[0.0, 0.0, 7.31], [3.33, 2.76, 7.43], [0.94, 1.5, 7.43], [3.22, 0.06, 7.43], [0.0, 2.88, 8.31], [2.5, 1.44, 8.67], [-0.77, 1.54, 9.67], [1.54, 2.88, 9.67], [-0.77, 4.22, 9.67], [2.5, 4.32, 10.53], [-0.0, 2.88, 11.08], [0.77, 1.33, 11.91], [3.46, 0.0, 11.91], [-1.73, 3.0, 11.91], [2.5, 1.44, 12.75], [0.0, 0.0, 13.36], [1.73, 0.11, 14.2], [4.03, 1.44, 14.2], [1.73, 2.77, 14.2], [-0.0, 2.88, 15.03], [2.5, 1.44, 15.64], [0.77, 4.21, 16.48], [-1.53, 2.88, 16.48], [0.77, 1.55, 16.48], [2.5, 4.32, 17.31], [0.0, 2.88, 17.93], [1.73, 3.0, 18.76], [1.53, 0.0, 18.76], [-0.77, 1.33, 18.76], [2.5, 1.44, 19.6], [0.0, 0.0, 20.21], [3.26, 2.77, 21.04], [0.96, 1.44, 21.04], [3.26, 0.11, 21.04], [-0.0, 2.88, 21.88], [2.5, 1.44, 22.49], [-0.77, 1.55, 23.33], [1.53, 2.88, 23.33], [-0.77, 4.21, 23.33], [4.99, 0.0, 24.09], [-0.0, 2.88, 24.69], [0.77, 1.35, 25.59], [0.95, 4.32, 25.59], [-1.72, 2.98, 25.59], [2.5, 1.44, 26.5], [-0.0, 0.0, 26.84], [1.63, 0.16, 27.83], [4.04, 1.33, 27.83], [1.82, 2.83, 27.83], [0.0, 2.88, 28.17], [-0.0, 2.88, 43.09], [3.33, 2.88, 42.18], [-0.83, 1.45, 39.82], [0.0, 2.89, 38.53], [-1.66, 2.89, 37.2], [-0.83, 1.44, 34.95], [0.0, 2.89, 33.63], [-1.66, 2.89, 32.33], [4.12, 1.4, 30.05], [2.49, 4.32, 43.09], [0.83, 4.32, 42.18], [1.67, 2.89, 39.82], [0.0, 0.0, 38.53], [3.33, 0.0, 37.2], [1.67, 2.89, 34.95], [-0.0, 0.01, 33.63], [3.33, 0.0, 32.32], [1.72, 2.88, 30.06], [2.49, 1.44, 43.09], [0.83, 1.44, 42.18], [1.67, 0.0, 39.82], [2.5, 1.44, 38.53], [0.84, 1.44, 37.2], [1.66, 0.0, 34.95], [2.5, 1.45, 33.63], [0.83, 1.45, 32.32], [1.63, 0.05, 30.05]], "relaxed_positions_A": [[0.0, 0.0, 7.31], [3.33, 2.76, 7.43], [0.94, 1.5, 7.43], [3.22, 0.06, 7.43], [0.0, 2.88, 8.31], [2.5, 1.44, 8.67], [-0.77, 1.54, 9.67], [1.54, 2.88, 9.67], [-0.77, 4.22, 9.67], [2.5, 4.32, 10.53], [-0.0, 2.88, 11.08], [0.77, 1.33, 11.91], [3.46, 0.0, 11.91], [-1.73, 3.0, 11.91], [2.5, 1.44, 12.75], [0.0, 0.0, 13.36], [1.73, 0.11, 14.2], [4.03, 1.44, 14.2], [1.73, 2.77, 14.2], [0.0, 2.88, 15.03], [2.5, 1.44, 15.64], [0.77, 4.21, 16.48], [-1.53, 2.88, 16.48], [0.77, 1.55, 16.48], [2.5, 4.32, 17.31], [0.0, 2.88, 17.93], [1.73, 3.0, 18.76], [1.53, 0.0, 18.76], [-0.77, 1.33, 18.76], [2.5, 1.44, 19.6], [0.0, 0.0, 20.21], [3.26, 2.77, 21.04], [0.96, 1.44, 21.04], [3.26, 0.11, 21.04], [0.0, 2.88, 21.88], [2.5, 1.44, 22.49], [-0.77, 1.55, 23.33], [1.53, 2.88, 23.33], [-0.77, 4.21, 23.33], [4.99, -0.0, 24.15], [0.0, 2.88, 24.75], [0.77, 1.37, 25.67], [0.92, 4.3, 25.66], [-1.7, 2.97, 25.66], [2.5, 1.45, 26.6], [-0.0, 0.0, 26.93], [1.61, 0.2, 28.05], [4.01, 1.3, 28.05], [1.86, 2.84, 28.05], [-0.0, 2.89, 28.13], [-0.01, 2.88, 43.03], [3.32, 2.88, 42.12], [-0.83, 1.45, 39.76], [0.0, 2.89, 38.46], [-1.66, 2.89, 37.14], [-0.83, 1.45, 34.91], [-0.0, 2.89, 33.58], [-1.67, 2.88, 32.24], [4.16, 1.46, 29.99], [2.49, 4.32, 43.03], [0.83, 4.32, 42.12], [1.66, 2.89, 39.76], [0.0, 0.0, 38.46], [3.33, 0.0, 37.14], [1.67, 2.89, 34.91], [-0.0, 0.0, 33.58], [3.33, 0.0, 32.24], [1.65, 2.88, 29.99], [2.49, 1.44, 43.03], [0.83, 1.44, 42.12], [1.66, 0.01, 39.76], [2.5, 1.45, 38.46], [0.83, 1.45, 37.14], [1.67, 0.01, 34.91], [2.5, 1.45, 33.58], [0.83, 1.44, 32.24], [1.67, -0.0, 29.99]], "largest_force_eV_per_A": 0.057}, "notes_on_the_results": {"warnings": ["The slab of Fe₂O₃ carries a field, by which its levels are put 0.31 eV lower at the interface than in its middle. The values are less sure for that."]}, "run_times": ["structure search with the learned potential PET-MAD and D3 (77 atoms): 212 s on 16 vCPUs (AMD EPYC).", "r²SCAN+rVV10 potentials and edges of a bulk crystal in our DFT code (10 atoms): 8 s on 16 vCPUs (AMD EPYC).", "HSE06 band edges of a bulk crystal in our DFT code (10 atoms): 16 s on 16 vCPUs (AMD EPYC).", "r²SCAN+rVV10 relaxation of a slab in our DFT code, 3 runs (27 to 77 atoms): 31 to 1,121 s each on 16 vCPUs (AMD EPYC).", "r²SCAN+rVV10 single point of a slab in our DFT code (77 atoms): 413 s on 60 vCPUs (Intel Xeon).", "r²SCAN+rVV10 single point of a slab in our DFT code, 2 runs (27 to 50 atoms): 32 to 139 s each on 16 vCPUs (AMD EPYC)."]}